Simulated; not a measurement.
{"series": "Pairs of F on a site of O with a defect on a site of O in α-Al2O3, at the charge -2", "what_changes": "the partner", "about": "These values are gathered from the members' own records, and the series may have further members that aren't given here. A pair of members is compared in the methods that have both. The methods disagree on it if two put it in opposite orders, each by more than any stated margin, and it's otherwise too close to tell if one is within that margin. Signs are counted likewise. A percentage is null where the mean size is within the margin. Agreement between methods doesn't show that they're right.", "quantities": [{"quantity": "the relaxation volume with the Fermi level tied to the valence band's edge, in Å³", "methods_and_checks": ["Plane-wave PAW DFT, from supercells' stresses, with each method on its own lattice. Against measurements, and as a share of their mean size, HSE06 missed the volumes of 12 dopants in Si, Ge, GaAs and diamond by 20% on average, the pressure shifts of 16 levels in Si, Ge, GaAs and InP by 19%, and the traceless dipoles of 6 defects in Si and diamond by 26%, with every clear sign right. Most of those levels' shifts are largely the band's own. No other host was checked, and so no oxide or nitride."], "members": [{"member": "Cl on a site of O", "HSE06": 28.0, "DD-r²SCAN": 27.4, "r²SCAN": 28.1}, {"member": "F on a site of O", "HSE06": 14.9, "DD-r²SCAN": 14.3, "r²SCAN": 14.7}], "agreement": {"margin": 0.7, "all methods": {"on_each_member's_sign": {"agree": 2, "disagree": 0}, "on_each_pair's_order": {"agree": 1, "disagree": 0}}, "DD-r²SCAN against HSE06": {"on_each_member's_sign": {"agree": 2, "disagree": 0}, "on_each_pair's_order": {"agree": 1, "disagree": 0}, "mean_difference": -0.6, "mean_absolute_difference_as_percent_of_the_mean_size": 2.8, "mean_absolute_difference_in_changes_between_members_as_percent_of_their_mean_size": 0.0}, "r²SCAN against HSE06": {"on_each_member's_sign": {"agree": 2, "disagree": 0}, "on_each_pair's_order": {"agree": 1, "disagree": 0}, "mean_difference": -0.05, "mean_absolute_difference_as_percent_of_the_mean_size": 0.7, "mean_absolute_difference_in_changes_between_members_as_percent_of_their_mean_size": 2.3}}}]}